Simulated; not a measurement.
{"formula": "Gd2H4Se", "space_group": "R-3m", "property": "band gap", "method": {"name": "HSE06, without phonons or spin–orbit coupling", "program": "dft", "known_error": "In our tests on 150 semiconductors to which it gave 1 to 4 eV, HSE06 missed the measured gap by 0.3 eV on average, and was up to about 1 eV too narrow in ionic ones."}, "notes": ["Whether the gap is direct is judged in the zone of the magnetic cell, which is twice as large as the crystal's primitive cell and folds its bands.", "HSE06 with spin–orbit coupling isn't set up here for magnets.", "The remaining notes are on the crystal's structure and ground state.", "r²SCAN can choose the wrong magnetic order, or give one to a crystal that really has none."], "values": {"band_gap_eV": 2.11, "gap_type": "indirect", "least_direct_gap_eV": 2.4, "band_gap_with_spin_orbit_eV": null}, "structure": {"cell": {"a": 3.814, "c": 21.715}, "sites": [["Gd", "6c", 0, 0, 0.2415], ["H", "6c", 0, 0, 0.1373], ["H", "6c", 0, 0, 0.434], ["Se", "3a", 0, 0, 0]], "relaxed_in": "r²SCAN", "starting_structure": "a guess, made by putting other elements into another crystal's structure, and relaxing or resizing it with learned potentials"}, "ground_state": {"method": "r²SCAN", "program": "dft", "energy_above_hull_meV_per_atom": 0, "band_gap_eV": 1.78, "magnetic_order": "antiferromagnetic"}, "run_times": {"this_property": ["HSE06 single point with band energies (14 atoms, 48 k-points, bands at 6 k-points, spin-polarised): 49 s on 16 vCPUs (AMD EPYC).", "PBEsol+U single point (14 atoms, 18 k-points, spin-polarised): 8 s on 4 vCPUs (AMD EPYC).", "HSE06 single point (14 atoms, 48 k-points, spin-polarised): 32 s on 16 vCPUs (AMD EPYC).", "Together these used 22 vCPU-minutes."]}}